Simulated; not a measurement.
{"material": "P4/mmm MnPt(001) on Pbam Bi₂Al₄O₉(001)", "family": "metals on semiconductors and insulators", "design": {"substrate": "Bi2Al4O9", "film": "MnPt", "fit": 1}, "method": "One abrupt interface between two stoichiometric slabs in vacuum, at 0 K, with the film strained to the substrate. Indices are on the axes of each space group's standard setting. Each crystal was relaxed beforehand in r²SCAN+rVV10 in VASP. The learned potential PET-MAD ranked its faces and endings, and with D3 chose the arrangement, and but for magnetic metals and some other magnets set the film's thinning and inner displacements and each slab's far face, which DFT holds as they are. r²SCAN+rVV10 in our DFT code (PAW, 480 eV, dipole correction) relaxed up to 6 Å on each side of the interface, and the same atoms of each slab alone, for up to three pairs of endings. The values are those of the pair with the highest work of separation less the cost of its two cuts, which is the potential's less what the bare slabs gain in DFT. Band edges are those of the unstrained bulk crystals in HSE06, plus any spin–orbit shift from r²SCAN in VASP, lined up by the atoms' potentials in each slab's middle, and followed to the interface along any field there.", "check_against_measurements": {"summary": "The barriers were compared with published measurements on 249 pairs, whatever face was measured and with a pair's two barriers related by its measured gap, and were 0.45 eV off for electrons and 0.53 for holes (root mean square), with the largest misses on wide gaps. Their differences between two substrates under one metal beat predicting none, though for electrons only narrowly without the gaps of over 5 eV, but those between two metals on one substrate didn't: they were 0.44 eV off against 0.38, though 70% of those measured at 0.2 eV or more had the right sign. The works were compared with those of 62 pairs, mostly from liquid drops on ceramics or glass and then raised by 28% (the median by which the solid metals' calculated surface energies exceed their liquids' measured surface tensions), and were 0.76 J/m² too high on average, most of all on nitrides, SiC and diamond, and their differences were worse than predicting none (1.04 against 0.54 J/m²). The dipole is unchecked. Where two metals' barriers were calculated to differ by 0.65 eV or more, the measured difference was typically a third of that, so a ranking of metals is the calculation's, and may not hold in real contacts. The 25 electron barriers that were calculated at 0.6 eV or less, with 1.5 eV or more for holes, were 0.5 eV too low on average. About a fifth of the library was added after this comparison: most of its magnets, ordered alloys and semimetals, every crystal of over 24 atoms, and those with Pr, Nd or a noble gas. Eleven electron barriers with those metals, seven of them Cr's, were then 0.77 eV off, or 0.43 without Cr on BN, which was 2.2 eV too low. Three more were stopped unfinished.", "properties": {"electron barrier": {"bar": "missed, with an error in a change of substrate of 0.63 eV, against a bar of 0.40 and 1.31 for predicting no change", "least_change_taken_as_resolved": "0.65 eV"}, "hole barrier": {"bar": "missed, with an error in a change of substrate of 0.80 eV, against a bar of 0.40 and 1.71 for predicting no change", "least_change_taken_as_resolved": "0.8 eV"}}, "failed": {"a barrier's change between two metals on one substrate": "an error of 0.44 eV, against a bar of 0.40 and 0.38 for predicting no change", "work of separation": "an error in a change of 1.04 J/m², against a bar of 0.45 and 0.54 for predicting no change"}}, "known_limit": "Against measurements of liquid metals on crystals with a gap, this method's works of separation did worse than predicting no change. They are those of ideal, clean faces, and can be many times the measured ones, above all on diamond, SiC and nitrides.", "warnings": ["r²SCAN often makes a magnetic metal's moments too large, as it may MnPt's.", "Only those faces of Bi₂Al₄O₉ that have small cells were tried, so it may have one of lower energy.", "Nothing tests how far the two crystals would react in time, or whether this interface could be grown. Other faces, endings or oxygen contents can give very different values."], "caution": "Some of these results are doubtful; see the notes after them.", "substrate": {"formula": "Bi2Al4O9", "space_group": "Pbam", "lattice_lengths_A": [7.695, 8.102, 5.677], "face": "(001)", "cells_in_the_ending": 1, "outer_planes_before_relaxing": "Bi₂O₂, Al₂O₄ at 1.4 Å, Al₄O₆ at 2.8 Å (the cut goes through a plane of Bi₄O₄, and leaves it partly filled, with Bi₂O₂)", "on_the_relaxed_bare_face": "each element's outermost atom lies at a depth of 0.0 Å for O, 0.1 Å for Bi and 1.6 Å for Al", "hse06_gap_eV": 3.86, "r2scan_rvv10_gap_without_spin_orbit_coupling_eV": 3.17, "spin_orbit_coupling_included": true, "bare_ionisation_energy_eV": 5.95, "bare_electron_affinity_eV": 2.09}, "film": {"formula": "MnPt", "space_group": "P4/mmm", "lattice_lengths_A": [2.826, 2.826, 3.649], "face": "(001)", "cells_in_the_ending": 1, "outer_planes_before_relaxing": "Mn₂, Pt₂ at 1.8 Å", "on_the_relaxed_bare_face": "each element's outermost atom lies at a depth of 0.0 Å for Mn and 1.8 Å for Pt", "note": "The lattice lengths are the unstrained crystal's, and the bare levels the strained film's.", "bare_work_function_eV": 4.58}, "fit": "4 cells of MnPt(001) on 1 of Bi₂Al₄O₉(001), with [1-10] along [100], in 62.3 Å² and 184 atoms; the film is strained by +1.4% and −3.7% in the plane and +1.3% along its normal", "values": {"electron_barrier_eV": 1.36, "hole_barrier_eV": 2.5, "work_of_separation_J_per_m2": 1.16, "shortest_distance_across_A": 2.14, "interface_dipole_eV": 1.13}, "standard_errors": {}, "definitions": {"electron_barrier_eV": "The substrate's conduction edge less the Fermi level.", "hole_barrier_eV": "The Fermi level less the substrate's valence edge.", "work_of_separation_J_per_m2": "The energy to part the interface into two relaxed slabs, with the film still strained.", "shortest_distance_across_A": "The shortest distance between an atom of the substrate and one of the film.", "interface_dipole_eV": "How far joining raises the film's levels against the substrate's, from where a common vacuum level puts them."}, "search": ["the learned potential PET-MAD, with D3's dispersion, relaxed 32 placings of 2 pairs of endings, and has a work of separation of 2.38 J/m² for this one", "Bi₂Al₄O₉ ends, before relaxing and in one cell of its face, in Bi₂O₂, Al₂O₄ at 1.4 Å, Al₄O₆ at 2.8 Å (the cut goes through a plane of Bi₄O₄, and leaves it partly filled, with Bi₂O₂)", "MnPt ends, before relaxing and in one cell of its face, in Mn₂, Pt₂ at 1.8 Å", "the potential has no spin, and was given V in place of Mn", "in the search, magnetic MnPt kept its bulk's structure throughout"], "other_endings": [], "bonding": "shortest distance across 2.14 Å (Mn–O, the film's atom first); contacts within 1.17 times their covalent radii and 0.7 Å of both atoms' shortest: Mn–O 12.8 per nm² at 2.14–2.15 Å, Mn–Bi 6.4 per nm² at 2.78–2.79 Å", "magnetism": ["bulk MnPt is antiferromagnetic, with 4.0 µB on Mn, which came lowest from 6 collinear starts in VASP's r²SCAN before it was relaxed, by 72 meV for each magnetic atom; longer and non-collinear orders weren't tried, and the real crystal's may differ", "in our DFT code's spheres, which differ from VASP's, its magnetic atoms nearest the interface have 3.7 to 3.8 µB on Mn, against 4.2 µB on Mn at the bare face; inside the slab they have 4.0 µB on Mn", "MnPt's cells are counted as magnetic ones, and its slab's moments needn't cancel", "with spins started as in the bulk, the joined cell has −0.6 µB, and its parts 0.0"], "moments_of_the_structures_atoms_bohr_magnetons": [0.0, 0.0, 0.0, 0.0, 0.0, -0.0, 0.0, -0.0, 0.0, 0.0, 0.0, 0.0, 0.0, 0.0, 0.0, 0.0, -0.0, -0.0, -0.0, -0.0, 0.0, 0.0, 0.0, -0.0, 0.0, -0.0, 0.0, -0.0, 0.0, 0.0, 0.0, 0.0, 0.0, 0.0, -0.0, -0.0, -0.0, -0.0, 0.0, 0.0, -0.0, -0.0, -0.0, -0.0, 0.0, 0.0, -0.0, -0.0, -0.0, -0.0, 0.0, 0.0, -0.0, -0.0, -0.0, -0.0, -0.0, 0.0, -0.0, -0.0, 0.0, 0.0, -0.0, -0.0, -0.0, 0.0, -0.0, -0.0, -0.0, -0.0, -0.0, -0.0, -0.0, -0.0, 0.0, 0.0, 0.0, 0.0, 0.0, 0.0, -0.0, -0.0, 0.0, 0.0, 0.0, 0.0, 0.0, 0.0, 0.0, 0.0, 0.0, 0.0, 0.0, 0.0, -0.0, -0.0, -0.0, -0.0, -0.0, -0.0, -0.0, -0.0, -0.0, -0.0, 0.0, 0.0, -0.0, -0.0, -0.0, -0.0, -0.0, -0.0, -0.03, -0.03, -0.03, -0.03, -0.04, -0.04, 0.02, 0.02, -0.02, 0.02, 3.99, -3.99, -0.03, 0.03, 3.99, -3.99, -0.03, 0.04, 3.95, -3.97, -0.03, 0.07, 3.69, -3.77, -0.02, 0.03, 3.99, -3.99, -0.03, 0.03, 3.99, -3.99, -0.03, 0.03, 3.95, -3.97, -0.03, 0.02, 3.69, -3.76, -0.02, 0.03, 3.99, -3.99, -0.03, 0.03, 3.99, -3.99, -0.03, 0.03, 3.95, -3.97, -0.02, 0.02, 3.69, -3.78, -0.02, 0.02, 3.99, -3.99, -0.03, 0.03, 3.99, -3.99, -0.03, 0.04, 3.95, -3.97, -0.02, 0.07, 3.69, -3.8], "structure": {"cell_A": [[7.695, 0.0, 0.0], [0.0, 8.102, 0.0], [0.0, 0.0, 50.4]], "symbols": "Bi Bi O O O O O O Al Al Al Al Al Al O O O O O O Al Al O O O O Bi Bi Bi Bi O O O O O O O O Al Al Al Al Al Al O O O O O O Al Al O O O O Bi Bi Bi Bi O O O O O O O O Al Al Al Al Al Al O O O O O O Al Al O O O O Bi Bi Bi Bi O O O O O O O O Al Al Al Al Al Al O O O O O O Al Al O O O O Bi Bi O O Pt Pt Mn Mn Pt Pt Mn Mn Pt Pt Mn Mn Pt Pt Mn Mn Pt Pt Mn Mn Pt Pt Mn Mn Pt Pt Mn Mn Pt Pt Mn Mn Pt Pt Mn Mn Pt Pt Mn Mn Pt Pt Mn Mn Pt Pt Mn Mn Pt Pt Mn Mn Pt Pt Mn Mn Pt Pt Mn Mn Pt Pt Mn Mn", "substrate_atoms": 120, "positions_from_the_learned_potential_A": [[6.68, 5.65, 6.86], [4.87, 1.59, 6.86], [6.65, 7.71, 6.74], [4.89, 3.66, 6.74], [6.57, 1.71, 8.16], [0.59, 6.31, 8.13], [4.98, 5.76, 8.16], [3.26, 2.25, 8.13], [7.45, 0.03, 8.3], [4.09, 4.07, 8.3], [6.63, 2.75, 9.63], [1.17, 5.35, 9.52], [2.68, 1.3, 9.52], [4.91, 6.8, 9.63], [0.11, 4.0, 9.77], [3.73, 8.05, 9.77], [6.52, 7.49, 9.7], [1.0, 0.72, 9.43], [2.84, 4.77, 9.43], [5.02, 3.43, 9.7], [0.0, 0.01, 10.96], [3.84, 4.06, 10.96], [1.03, 6.47, 10.93], [6.77, 1.68, 11.04], [2.82, 2.42, 10.92], [4.78, 5.73, 11.04], [6.41, 5.39, 12.41], [1.28, 2.71, 12.41], [2.56, 6.76, 12.41], [5.13, 1.34, 12.41], [6.59, 7.55, 12.41], [1.1, 0.55, 12.41], [2.75, 4.61, 12.41], [4.95, 3.5, 12.41], [6.72, 1.67, 13.83], [0.97, 6.43, 13.83], [4.82, 5.72, 13.83], [2.87, 2.38, 13.83], [0.0, 0.0, 13.89], [3.85, 4.05, 13.89], [6.55, 2.74, 15.25], [1.14, 5.36, 15.25], [2.7, 1.31, 15.25], [4.99, 6.79, 15.25], [0.0, 4.05, 15.25], [3.85, 0.0, 15.25], [6.64, 7.4, 15.25], [1.06, 0.71, 15.25], [2.79, 4.76, 15.25], [4.91, 3.34, 15.25], [0.0, 0.0, 16.61], [3.85, 4.05, 16.61], [0.97, 6.43, 16.67], [6.72, 1.67, 16.67], [2.87, 2.38, 16.67], [4.82, 5.72, 16.67], [6.41, 5.39, 18.09], [1.28, 2.71, 18.09], [2.56, 6.76, 18.09], [5.13, 1.34, 18.09], [6.59, 7.55, 18.09], [1.1, 0.55, 18.09], [2.75, 4.61, 18.09], [4.95, 3.5, 18.09], [6.72, 1.67, 19.51], [0.97, 6.43, 19.51], [4.82, 5.72, 19.51], [2.87, 2.38, 19.51], [0.0, 0.0, 19.57], [3.85, 4.05, 19.57], [6.55, 2.74, 20.93], [1.14, 5.36, 20.93], [2.7, 1.31, 20.93], [4.99, 6.79, 20.93], [0.0, 4.05, 20.93], [3.85, 0.0, 20.93], [6.64, 7.4, 20.93], [1.06, 0.71, 20.93], [2.79, 4.76, 20.93], [4.91, 3.34, 20.93], [0.0, 0.0, 22.29], [3.85, 4.05, 22.29], [0.97, 6.43, 22.35], [6.72, 1.67, 22.35], [2.87, 2.38, 22.35], [4.82, 5.72, 22.35], [6.42, 5.37, 23.75], [1.28, 2.73, 23.75], [2.57, 6.78, 23.75], [5.13, 1.32, 23.75], [6.6, 7.53, 23.77], [1.1, 0.57, 23.77], [2.75, 4.62, 23.77], [4.95, 3.48, 23.76], [6.72, 1.65, 25.19], [0.98, 6.46, 25.19], [4.83, 5.69, 25.19], [2.87, 2.41, 25.19], [0.0, 0.0, 25.23], [3.85, 4.05, 25.22], [6.57, 2.67, 26.62], [1.13, 5.44, 26.62], [2.73, 1.38, 26.62], [4.98, 6.72, 26.62], [0.0, 4.05, 26.43], [3.85, 8.1, 26.39], [6.58, 7.45, 26.61], [1.12, 0.65, 26.61], [2.73, 4.71, 26.61], [4.97, 3.4, 26.61], [0.0, 0.0, 27.9], [3.85, 4.05, 27.9], [0.75, 6.39, 28.11], [6.95, 1.72, 28.11], [3.1, 2.33, 28.11], [4.6, 5.77, 28.11], [0.01, 4.05, 28.94], [3.86, 0.01, 28.94], [0.01, 0.01, 29.84], [3.85, 4.05, 29.84], [5.78, 2.03, 43.66], [0.01, 4.06, 43.66], [5.78, 4.06, 41.81], [0.01, 2.03, 41.81], [5.78, 2.03, 39.97], [0.01, 4.06, 39.97], [5.78, 4.06, 38.12], [0.01, 2.03, 38.12], [5.78, 2.03, 36.27], [0.01, 4.06, 36.27], [5.78, 4.06, 34.42], [0.01, 2.03, 34.42], [5.78, 2.03, 32.57], [0.01, 4.06, 32.57], [5.78, 4.06, 30.73], [0.01, 2.03, 30.73], [1.93, 2.03, 43.66], [3.85, 4.06, 43.66], [1.93, 4.06, 41.81], [3.85, 2.03, 41.81], [1.93, 2.03, 39.97], [3.85, 4.06, 39.97], [1.93, 4.06, 38.12], [3.85, 2.03, 38.12], [1.93, 2.03, 36.27], [3.85, 4.06, 36.27], [1.93, 4.06, 34.42], [3.85, 2.03, 34.42], [1.93, 2.03, 32.57], [3.85, 4.06, 32.57], [1.93, 4.06, 30.73], [3.85, 2.03, 30.73], [5.78, 6.08, 43.66], [0.01, 0.0, 43.66], [5.78, 0.0, 41.81], [0.01, 6.08, 41.81], [5.78, 6.08, 39.97], [0.01, 0.0, 39.97], [5.78, 0.0, 38.12], [0.01, 6.08, 38.12], [5.78, 6.08, 36.27], [0.01, 0.0, 36.27], [5.78, 0.0, 34.42], [0.01, 6.08, 34.42], [5.78, 6.08, 32.57], [0.01, 0.0, 32.57], [5.78, 0.0, 30.73], [0.01, 6.08, 30.73], [1.93, 6.08, 43.66], [3.85, 0.0, 43.66], [1.93, 0.0, 41.81], [3.85, 6.08, 41.81], [1.93, 6.08, 39.97], [3.85, 0.0, 39.97], [1.93, 0.0, 38.12], [3.85, 6.08, 38.12], [1.93, 6.08, 36.27], [3.85, 0.0, 36.27], [1.93, 0.0, 34.42], [3.85, 6.08, 34.42], [1.93, 6.08, 32.57], [3.85, 0.0, 32.57], [1.93, 0.0, 30.73], [3.85, 6.08, 30.73]], "relaxed_positions_A": [[6.68, 5.65, 6.86], [4.87, 1.59, 6.86], [6.65, 7.71, 6.74], [4.89, 3.66, 6.74], [6.57, 1.71, 8.16], [0.59, 6.31, 8.13], [4.98, 5.76, 8.16], [3.26, 2.25, 8.13], [7.45, 0.03, 8.3], [4.09, 4.07, 8.3], [6.63, 2.75, 9.63], [1.17, 5.35, 9.52], [2.68, 1.3, 9.52], [4.91, 6.8, 9.63], [0.11, 4.0, 9.77], [3.73, 8.05, 9.77], [6.52, 7.49, 9.7], [1.0, 0.72, 9.43], [2.84, 4.77, 9.43], [5.02, 3.43, 9.7], [0.0, 0.01, 10.96], [3.84, 4.06, 10.96], [1.03, 6.47, 10.93], [6.77, 1.68, 11.04], [2.82, 2.42, 10.92], [4.78, 5.73, 11.04], [6.41, 5.39, 12.41], [1.28, 2.71, 12.41], [2.56, 6.76, 12.41], [5.13, 1.34, 12.41], [6.59, 7.55, 12.41], [1.1, 0.55, 12.41], [2.75, 4.61, 12.41], [4.95, 3.5, 12.41], [6.72, 1.67, 13.83], [0.97, 6.43, 13.83], [4.82, 5.72, 13.83], [2.87, 2.38, 13.83], [0.0, 0.0, 13.89], [3.85, 4.05, 13.89], [6.55, 2.74, 15.25], [1.14, 5.36, 15.25], [2.7, 1.31, 15.25], [4.99, 6.79, 15.25], [0.0, 4.05, 15.25], [3.85, 0.0, 15.25], [6.64, 7.4, 15.25], [1.06, 0.71, 15.25], [2.79, 4.76, 15.25], [4.91, 3.34, 15.25], [0.0, 0.0, 16.61], [3.85, 4.05, 16.61], [0.97, 6.43, 16.67], [6.72, 1.67, 16.67], [2.87, 2.38, 16.67], [4.82, 5.72, 16.67], [6.41, 5.39, 18.09], [1.28, 2.71, 18.09], [2.56, 6.76, 18.09], [5.13, 1.34, 18.09], [6.59, 7.55, 18.09], [1.1, 0.55, 18.09], [2.75, 4.61, 18.09], [4.95, 3.5, 18.09], [6.72, 1.67, 19.51], [0.97, 6.43, 19.51], [4.82, 5.72, 19.51], [2.87, 2.38, 19.51], [0.0, 0.0, 19.57], [3.85, 4.05, 19.57], [6.55, 2.74, 20.93], [1.14, 5.36, 20.93], [2.7, 1.31, 20.93], [4.99, 6.79, 20.93], [0.0, 4.05, 20.93], [3.85, 0.0, 20.93], [6.64, 7.4, 20.93], [1.06, 0.71, 20.93], [2.79, 4.76, 20.93], [4.91, 3.34, 20.93], [0.0, 0.0, 22.29], [3.85, 4.05, 22.29], [0.97, 6.43, 22.35], [6.72, 1.67, 22.35], [2.87, 2.38, 22.35], [4.82, 5.72, 22.35], [6.41, 5.38, 23.76], [1.28, 2.73, 23.75], [2.56, 6.78, 23.76], [5.13, 1.32, 23.76], [6.59, 7.53, 23.77], [1.1, 0.57, 23.77], [2.74, 4.62, 23.77], [4.95, 3.48, 23.77], [6.72, 1.65, 25.17], [0.97, 6.45, 25.18], [4.82, 5.7, 25.18], [2.87, 2.4, 25.17], [-0.0, -0.0, 25.24], [3.85, 4.05, 25.24], [6.56, 2.68, 26.6], [1.14, 5.42, 26.61], [2.71, 1.37, 26.6], [4.98, 6.73, 26.62], [0.0, 4.05, 26.43], [3.85, 8.1, 26.43], [6.58, 7.48, 26.62], [1.12, 0.62, 26.62], [2.73, 4.67, 26.62], [4.97, 3.42, 26.62], [0.0, 0.0, 27.94], [3.85, 4.05, 27.94], [0.74, 6.33, 28.08], [6.96, 1.78, 28.08], [3.11, 2.27, 28.07], [4.59, 5.82, 28.09], [0.01, 4.04, 28.94], [3.85, 0.04, 28.94], [0.01, 0.01, 29.85], [3.85, 4.04, 29.85], [5.78, 2.03, 43.84], [0.01, 4.06, 43.84], [5.78, 4.06, 41.99], [0.01, 2.03, 41.99], [5.78, 2.03, 40.14], [0.01, 4.06, 40.14], [5.78, 4.06, 38.3], [0.01, 2.03, 38.3], [5.78, 2.03, 36.45], [0.01, 4.06, 36.45], [5.82, 4.06, 34.6], [0.01, 2.06, 34.59], [5.78, 2.04, 32.7], [0.01, 4.06, 32.68], [5.72, 4.07, 30.9], [0.0, 1.9, 30.86], [1.93, 2.03, 43.84], [3.86, 4.06, 43.84], [1.93, 4.06, 41.99], [3.86, 2.03, 41.99], [1.93, 2.03, 40.14], [3.86, 4.06, 40.14], [1.93, 4.06, 38.3], [3.86, 2.03, 38.3], [1.93, 2.03, 36.45], [3.86, 4.06, 36.45], [1.9, 4.05, 34.6], [3.86, 2.0, 34.59], [1.93, 2.02, 32.7], [3.86, 4.06, 32.87], [2.0, 4.03, 30.9], [3.85, 2.16, 30.87], [5.78, 6.08, 43.84], [0.01, 0.0, 43.84], [5.78, 0.0, 41.99], [0.01, 6.08, 41.99], [5.78, 6.08, 40.14], [0.01, 0.0, 40.14], [5.78, 0.0, 38.3], [0.01, 6.08, 38.3], [5.78, 6.08, 36.45], [0.01, 0.0, 36.45], [5.75, 0.01, 34.6], [0.01, 6.05, 34.59], [5.78, 6.09, 32.68], [0.01, 0.0, 32.88], [5.84, 0.03, 30.9], [0.02, 6.21, 30.85], [1.93, 6.08, 43.84], [3.86, 0.0, 43.84], [1.93, 0.0, 41.99], [3.86, 6.08, 41.99], [1.93, 6.08, 40.14], [3.86, 0.0, 40.14], [1.93, 0.0, 38.3], [3.86, 6.08, 38.3], [1.93, 6.08, 36.45], [3.86, 0.0, 36.45], [1.97, -0.0, 34.6], [3.86, 6.11, 34.59], [1.94, 6.07, 32.68], [3.86, 0.0, 32.68], [1.87, -0.01, 30.9], [3.87, 5.95, 30.83]], "largest_force_eV_per_A": 0.043}, "notes_on_the_results": {"warnings": ["Bi₂Al₄O₉'s bare levels, and so the dipole, are those of its partly filled plane, and may be far from a real surface's. So may the line-up, where the crystals hardly bond.", "The joined cell has rearranged, moving an atom of Bi in Bi₂Al₄O₉ by 2.0 Å, and another search could end elsewhere.", "The crystals have begun to react or mix, and the values include that. These atoms have lost at least half of their shortest bonds to their own crystal, and are bonded to the other: 2 O of Bi₂Al₄O₉ (from Bi to Mn)."]}, "run_times": ["structure search with the learned potential PET-MAD and D3 (184 atoms): 566 s on 16 vCPUs (Intel Xeon).", "r²SCAN+rVV10 potentials and edges of a bulk crystal in our DFT code (30 atoms): 7 s on 16 vCPUs (AMD EPYC).", "HSE06 band edges of a bulk crystal in our DFT code (30 atoms): 16 s on 60 vCPUs (AMD EPYC).", "r²SCAN+rVV10 relaxation of a slab in our DFT code, 3 runs (64 to 184 atoms): 65 to 1,647 s each on 16 vCPUs (Intel Xeon).", "r²SCAN+rVV10 single point of a slab in our DFT code (184 atoms): 799 s on 60 vCPUs (Intel Xeon).", "r²SCAN+rVV10 single point of a slab in our DFT code, 2 runs (64 to 120 atoms): 113 to 155 s each on 16 vCPUs (Intel Xeon)."]}